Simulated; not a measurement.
{"material": "P4mm BaTiO₃(100) on P-4m2 InGaAs₂(100) [zincblende (110)]", "family": "junctions of semiconductors and insulators", "design": {"substrate": "InGaAs2", "film": "BaTiO3", "fit": 1}, "method": "One abrupt interface between two stoichiometric slabs in vacuum, at 0 K, with the film strained to the substrate. Indices are on the axes of each space group's standard setting. Each crystal was relaxed beforehand in r²SCAN+rVV10 in VASP. The learned potential PET-MAD ranked its faces and endings, and with D3 chose the arrangement, and but for magnetic metals and some other magnets set the film's thinning and inner displacements and each slab's far face, which DFT holds as they are. r²SCAN+rVV10 in our DFT code (PAW, 480 eV, dipole correction) relaxed up to 6 Å on each side of the interface, and the same atoms of each slab alone, for up to three pairs of endings. The values are those of the pair with the highest work of separation less the cost of its two cuts, which is the potential's less what the bare slabs gain in DFT. Band edges are those of the unstrained bulk crystals in HSE06, plus any spin–orbit shift from r²SCAN in VASP, lined up by the atoms' potentials in each slab's middle, and followed to the interface along any field there.", "check_against_measurements": {"summary": "The valence offsets were compared with published measurements on 103 pairs, whatever face was measured, and the conduction offsets on 40, many of them derived from measured gaps. They were 0.91 and 0.93 eV off (root mean square). Half of the valence offsets were within 0.38 eV, but 19 missed by over 1 eV, and the worst by 3.9 eV. Sorted afterwards, those with a face that is said to be made neutral by a partly filled plane, or with a warning of a field, did no better than predicting no change, and those with a gap of over 6 eV were about 1.2 eV off. The work and the dipole are unchecked. About a fifth of the library was added after this comparison: most of its magnets, ordered alloys and semimetals, every crystal of over 24 atoms, and those with Pr, Nd or a noble gas.", "properties": {"valence offset": {"bar": "missed, with a mean error in a change of 0.92 eV, against a bar of 0.35 and 1.76 for predicting no change", "least_change_taken_as_resolved": "0.95 eV"}, "conduction offset": {"bar": "missed, with a mean error in a change of 0.70 eV, against a bar of 0.35 and 1.42 for predicting no change", "least_change_taken_as_resolved": "0.95 eV"}}}, "warnings": ["Under this face, InGaAs₂'s ordered cell has planes with unlike shares of In and Ga, where a random alloy's are alike. So its bare levels and the values belong to this ordering and ending, and needn't be the alloy's.", "InGaAs₂ is a small ordered cell, which stands for a crystal whose mixed atoms are usually disordered. Its gap and band edges may differ from a random one's by a few tenths of an eV.", "Nothing tests how far the two crystals would react in time, or whether this interface could be grown. Other faces, endings or oxygen contents can give very different values."], "substrate": {"formula": "InGaAs2", "space_group": "P-4m2", "lattice_lengths_A": [4.129, 4.129, 5.929], "face": "(100)", "cells_in_the_ending": 1, "outer_planes_before_relaxing": "InAs, GaAs at 2.1 Å", "on_the_relaxed_bare_face": "each element's outermost atom lies at a depth of 0.0 Å for As, 0.6 Å for In and 2.2 Å for Ga", "hse06_gap_eV": 0.56, "r2scan_rvv10_gap_without_spin_orbit_coupling_eV": 0.33, "spin_orbit_coupling_included": true, "bare_ionisation_energy_eV": 4.94, "bare_electron_affinity_eV": 4.39}, "film": {"formula": "BaTiO3", "space_group": "P4mm", "lattice_lengths_A": [3.976, 3.976, 4.038], "face": "(100)", "cells_in_the_ending": 1, "outer_planes_before_relaxing": "TiO₂, BaO at 2.0 Å", "on_the_relaxed_bare_face": "each element's outermost atom lies at a depth of 0.0 Å for O, 0.1 Å for Ti and 1.9 Å for Ba", "note": "The lattice lengths are the unstrained crystal's, and the bare levels the strained film's.", "hse06_gap_eV": 3.28, "r2scan_rvv10_gap_without_spin_orbit_coupling_eV": 2.21, "spin_orbit_coupling_included": true, "bare_ionisation_energy_eV": 7.42, "bare_electron_affinity_eV": 4.13}, "fit": "3 cells of BaTiO₃(100) on 2 of InGaAs₂(100), with [001] along [010], in 49.0 Å² and 123 atoms; the film is strained by +2.2% and −0.6% in the plane and −0.2% along its normal", "values": {"valence_offset_eV": -2.55, "conduction_offset_eV": 0.18, "work_of_separation_J_per_m2": 0.69, "shortest_distance_across_A": 2.26, "interface_dipole_eV": -0.08, "alignment": "straddling (type I), with the lower conduction edge in InGaAs₂ and the higher valence edge in InGaAs₂"}, "standard_errors": {}, "definitions": {"valence_offset_eV": "The film's valence edge less the substrate's.", "conduction_offset_eV": "The film's conduction edge less the substrate's.", "work_of_separation_J_per_m2": "The energy to part the interface into two relaxed slabs, with the film still strained.", "shortest_distance_across_A": "The shortest distance between an atom of the substrate and one of the film.", "interface_dipole_eV": "How far joining raises the film's levels against the substrate's, from where a common vacuum level puts them."}, "search": ["the learned potential PET-MAD, with D3's dispersion, relaxed 64 placings of 4 pairs of endings, and has a work of separation of 0.67 J/m² for this one", "InGaAs₂ ends, before relaxing and in one cell of its face, in InAs, GaAs at 2.1 Å", "BaTiO₃ ends, before relaxing and in one cell of its face, in TiO₂, BaO at 2.0 Å", "InGaAs₂'s indices are on its ordered cell's axes, and its (100) is the (110) face of its parent zincblende"], "other_endings": ["in the same DFT with InGaAs₂ ending in GaAs, InAs at 2.1 Å, which ranks 0.09 J/m² behind: valence offset −2.47 eV, conduction offset +0.26 eV, dipole −0.23 eV and work of separation 0.59 J/m², with a bare ionisation energy of 5.18 eV for InGaAs₂ and O–Ga nearest across (its joined cell's furthest atom, of Ga, moved 0.67 Å)", "in the same DFT with InGaAs₂ ending in GaAs, InAs at 2.1 Å and BaTiO₃ ending in BaO, TiO₂ at 2.0 Å, which ranks 0.38 J/m² behind: valence offset +0.57 eV, conduction offset +3.29 eV, dipole −0.69 eV and work of separation 0.30 J/m², with a bare ionisation energy of 5.18 eV for InGaAs₂, a bare ionisation energy of 3.92 eV for BaTiO₃ and Ba–As nearest across (its joined cell's furthest atom, of Ga, moved 0.61 Å; less sure, for a field in a slab and charge in r²SCAN's own bands)"], "bonding": "shortest distance across 2.26 Å (O–In, the film's atom first); contacts within 1.17 times their covalent radii and 0.7 Å of both atoms' shortest: O–In 2.0 per nm² at 2.26 Å, Ti–As 4.1 per nm² at 2.64–2.85 Å", "structure": {"cell_A": [[4.129, 0.0, 0.0], [0.0, 11.858, 0.0], [0.0, 0.0, 57.6]], "symbols": "Ga As In As Ga As In As Ga As In As Ga As In As Ga As In As Ga As In As Ga As In As Ga As In As Ga As In As Ga As In As Ga As In As Ga As In As Ba O Ti O O Ba O Ti O O Ba O Ti O O Ba O Ti O O Ba O Ti O O Ba O Ti O O Ba O Ti O O Ba O Ti O O Ba O Ti O O Ba O Ti O O Ba O Ti O O Ba O Ti O O Ba O Ti O O Ba O Ti O O Ba O Ti O O", "substrate_atoms": 48, "positions_from_the_learned_potential_A": [[2.06, 2.57, 7.94], [4.12, 1.47, 7.17], [0.0, 0.03, 9.4], [2.06, 4.35, 9.6], [2.07, 2.94, 11.64], [0.0, 1.56, 11.58], [0.0, 0.0, 13.68], [2.06, 4.33, 13.68], [2.06, 2.96, 15.74], [0.0, 1.6, 15.74], [0.0, 0.0, 17.81], [2.06, 4.33, 17.81], [2.06, 2.96, 19.87], [0.0, 1.6, 19.87], [0.0, 0.0, 21.93], [2.06, 4.33, 21.93], [2.06, 2.96, 24.0], [0.0, 1.6, 24.0], [0.0, 11.8, 26.03], [2.06, 4.44, 25.97], [2.07, 3.1, 27.98], [0.0, 1.76, 27.94], [4.09, 11.81, 29.73], [2.08, 3.99, 30.21], [2.06, 8.5, 7.94], [4.12, 7.4, 7.17], [0.0, 5.96, 9.4], [2.06, 10.27, 9.6], [2.07, 8.87, 11.64], [0.0, 7.49, 11.58], [0.0, 5.93, 13.68], [2.06, 10.26, 13.68], [2.06, 8.89, 15.74], [0.0, 7.53, 15.74], [0.0, 5.93, 17.81], [2.06, 10.26, 17.81], [2.06, 8.89, 19.87], [0.0, 7.53, 19.87], [0.0, 5.93, 21.93], [2.06, 10.26, 21.93], [2.06, 8.89, 24.0], [0.0, 7.53, 24.0], [4.12, 6.02, 26.13], [2.07, 10.18, 26.1], [2.07, 8.8, 28.19], [0.0, 7.43, 28.37], [0.02, 5.56, 30.33], [2.03, 10.37, 30.07], [0.16, 0.68, 50.38], [2.11, 2.68, 50.43], [2.27, 2.65, 48.54], [0.01, 2.67, 48.54], [2.13, 0.7, 48.52], [0.15, 0.67, 46.5], [2.12, 2.68, 46.51], [2.29, 2.6, 44.54], [4.11, 2.69, 44.54], [2.12, 0.73, 44.54], [0.15, 0.67, 42.56], [2.12, 2.68, 42.56], [2.29, 2.6, 40.57], [4.11, 2.69, 40.57], [2.12, 0.73, 40.57], [0.15, 0.67, 38.59], [2.12, 2.68, 38.59], [2.28, 2.59, 36.61], [4.1, 2.67, 36.61], [2.11, 0.72, 36.62], [0.14, 0.67, 34.54], [2.1, 2.66, 34.63], [2.29, 2.58, 32.67], [4.06, 2.7, 32.65], [2.09, 0.76, 32.55], [0.16, 4.63, 50.38], [2.11, 6.63, 50.43], [2.27, 6.6, 48.54], [0.01, 6.62, 48.54], [2.13, 4.65, 48.52], [0.15, 4.63, 46.5], [2.12, 6.63, 46.51], [2.29, 6.55, 44.54], [4.11, 6.64, 44.54], [2.12, 4.68, 44.54], [0.15, 4.62, 42.56], [2.12, 6.64, 42.56], [2.29, 6.55, 40.57], [4.11, 6.64, 40.57], [2.12, 4.68, 40.57], [0.15, 4.62, 38.59], [2.12, 6.64, 38.59], [2.29, 6.57, 36.68], [4.12, 6.62, 36.62], [2.11, 4.69, 36.6], [0.12, 4.58, 34.6], [2.16, 6.68, 34.63], [2.24, 6.58, 32.81], [4.1, 6.57, 32.35], [2.08, 4.77, 32.82], [0.16, 8.59, 50.38], [2.11, 10.58, 50.43], [2.27, 10.55, 48.54], [0.01, 10.57, 48.54], [2.13, 8.61, 48.52], [0.15, 8.58, 46.5], [2.12, 10.59, 46.51], [2.29, 10.51, 44.54], [4.11, 10.59, 44.54], [2.12, 8.63, 44.54], [0.15, 8.57, 42.56], [2.12, 10.59, 42.56], [2.29, 10.51, 40.57], [4.11, 10.59, 40.57], [2.12, 8.63, 40.57], [0.15, 8.57, 38.59], [2.12, 10.59, 38.59], [2.28, 10.53, 36.62], [4.1, 10.57, 36.61], [2.11, 8.62, 36.62], [0.14, 8.6, 34.62], [2.09, 10.61, 34.65], [2.3, 10.44, 32.71], [4.06, 10.56, 32.7], [2.09, 8.59, 32.74]], "relaxed_positions_A": [[2.06, 2.57, 7.94], [4.12, 1.47, 7.17], [0.0, 0.03, 9.4], [2.06, 4.35, 9.6], [2.07, 2.94, 11.64], [0.0, 1.56, 11.58], [0.0, 0.0, 13.68], [2.06, 4.33, 13.68], [2.06, 2.96, 15.74], [0.0, 1.6, 15.74], [0.0, 0.0, 17.81], [2.06, 4.33, 17.81], [2.06, 2.96, 19.87], [0.0, 1.6, 19.87], [0.0, 0.0, 21.93], [2.06, 4.33, 21.93], [2.06, 2.96, 24.0], [0.0, 1.6, 24.0], [-0.0, 11.81, 26.05], [2.06, 4.44, 25.96], [2.06, 3.1, 27.98], [-0.0, 1.77, 27.96], [4.05, 11.85, 29.8], [2.08, 4.01, 30.21], [2.06, 8.5, 7.94], [4.12, 7.4, 7.17], [0.0, 5.96, 9.4], [2.06, 10.27, 9.6], [2.07, 8.87, 11.64], [0.0, 7.49, 11.58], [0.0, 5.93, 13.68], [2.06, 10.26, 13.68], [2.06, 8.89, 15.74], [0.0, 7.53, 15.74], [0.0, 5.93, 17.81], [2.06, 10.26, 17.81], [2.06, 8.89, 19.87], [0.0, 7.53, 19.87], [0.0, 5.93, 21.93], [2.06, 10.26, 21.93], [2.06, 8.89, 24.0], [0.0, 7.53, 24.0], [4.12, 6.03, 26.14], [2.06, 10.19, 26.09], [2.06, 8.83, 28.19], [-0.0, 7.45, 28.38], [0.02, 5.58, 30.33], [1.99, 10.39, 30.07], [0.16, 0.67, 50.38], [2.11, 2.67, 50.43], [2.27, 2.63, 48.55], [0.01, 2.65, 48.54], [2.13, 0.69, 48.52], [0.15, 0.66, 46.5], [2.12, 2.67, 46.51], [2.29, 2.59, 44.55], [4.12, 2.68, 44.55], [2.12, 0.72, 44.55], [0.15, 0.66, 42.56], [2.12, 2.67, 42.56], [2.29, 2.59, 40.58], [4.12, 2.68, 40.58], [2.12, 0.72, 40.58], [0.15, 0.66, 38.59], [2.12, 2.67, 38.59], [2.28, 2.59, 36.6], [4.11, 2.65, 36.61], [2.11, 0.69, 36.62], [0.14, 0.66, 34.53], [2.11, 2.64, 34.64], [2.3, 2.57, 32.67], [4.07, 2.69, 32.66], [2.1, 0.75, 32.55], [0.16, 4.62, 50.38], [2.11, 6.62, 50.43], [2.27, 6.59, 48.55], [0.01, 6.61, 48.54], [2.13, 4.64, 48.52], [0.15, 4.61, 46.5], [2.12, 6.62, 46.51], [2.29, 6.54, 44.55], [4.12, 6.63, 44.55], [2.12, 4.67, 44.55], [0.15, 4.61, 42.56], [2.12, 6.62, 42.56], [2.29, 6.54, 40.58], [4.12, 6.63, 40.58], [2.12, 4.67, 40.58], [0.15, 4.61, 38.59], [2.12, 6.62, 38.59], [2.3, 6.57, 36.67], [4.12, 6.61, 36.62], [2.12, 4.67, 36.61], [0.12, 4.57, 34.61], [2.17, 6.67, 34.63], [2.24, 6.56, 32.81], [4.12, 6.54, 32.37], [2.09, 4.75, 32.85], [0.16, 8.57, 50.38], [2.11, 10.57, 50.43], [2.27, 10.54, 48.55], [0.01, 10.56, 48.54], [2.13, 8.59, 48.52], [0.15, 8.57, 46.5], [2.12, 10.57, 46.51], [2.29, 10.49, 44.55], [4.12, 10.58, 44.55], [2.12, 8.62, 44.55], [0.15, 8.56, 42.56], [2.12, 10.58, 42.56], [2.29, 10.49, 40.58], [4.12, 10.58, 40.58], [2.12, 8.62, 40.58], [0.15, 8.56, 38.59], [2.12, 10.58, 38.59], [2.29, 10.53, 36.61], [4.11, 10.55, 36.61], [2.11, 8.6, 36.62], [0.15, 8.59, 34.61], [2.1, 10.58, 34.65], [2.31, 10.42, 32.69], [4.07, 10.53, 32.71], [2.12, 8.56, 32.73]], "largest_force_eV_per_A": 0.01}, "notes_on_the_results": {"warnings": ["In the slab of BaTiO₃, the elements' potentials have shifted from the bulk's by amounts that differ by 0.32 eV, and their mean places its edges."]}, "run_times": ["structure search with the learned potential PET-MAD and D3 (123 atoms): 335 s on 16 vCPUs (AMD EPYC).", "r²SCAN+rVV10 potentials and edges of a bulk crystal in our DFT code, 2 runs (4 to 5 atoms): 6 to 7 s each on 16 vCPUs (AMD EPYC, Intel Xeon).", "HSE06 band edges of a bulk crystal in our DFT code, 2 runs (4 to 5 atoms): 7 to 14 s each on 16 vCPUs (AMD EPYC, Intel Xeon).", "r²SCAN+rVV10 relaxation of a slab in our DFT code, 7 runs (48 to 123 atoms): 32 to 1,015 s each on 16 vCPUs (AMD EPYC, Intel Xeon).", "r²SCAN+rVV10 single point of a slab in our DFT code, 7 runs (48 to 123 atoms): 29 to 260 s each on 16 vCPUs (AMD EPYC, Intel Xeon)."]}